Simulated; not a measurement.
{"property": "how strain changes a point defect's energies", "host": "monoclinic ZrO2", "formula": "ZrO2", "defect": "N on a site of O paired with Nb on a site of Zr", "symbol": "N_O–Nb_Zr", "method": "Plane-wave PAW DFT, in a supercell of 144 sites with one k-point away from Γ, Gaussian smearing of 0.01 eV and no symmetry, at 0 K and without vibrations, dispersion or spin–orbit coupling. Each charge starts from its own lowest site, structure and spin, which a search of many sites, rebonded shapes and random moves had found in r²SCAN and HSE06, without strain and with an older build. HSE06 relaxed the atoms to 0.005 eV/Å without strain, and to 0.01 at each strain of the series. DD-r²SCAN and r²SCAN each moved the atoms again, without strain. Each method has its own lattice and elastic constants, and its cutoff's middle is 510 eV in HSE06, 570 eV in DD-r²SCAN and 570 eV in r²SCAN. DD-r²SCAN is a dielectric-dependent global hybrid on r²SCAN, whose 20.6% of exact exchange is the inverse of r²SCAN's optical permittivity. Each relaxed cell was searched for lower electronic states, with an open shell's net spin held. A strained one starts from the unstrained structure and magnetic order, so another form may come lower under strain. Dipoles come from the stress less the perfect supercell's, averaged over the defect's own symmetry. Charged formation energies have Kumagai and Oba's correction, with r²SCAN's static permittivity and its slope in the strain. Their dipoles take the band edge's own slope, in place of the program's estimated offset.", "known_error": "Against measurements, and as a share of their mean size, HSE06 missed the volumes of 12 dopants in Si, Ge, GaAs and diamond by 20% on average, the pressure shifts of 16 levels in Si, Ge, GaAs and InP by 19%, and the traceless dipoles of 6 defects in Si and diamond by 26%, with every clear sign right. Most of those levels' shifts are largely the band's own. No other host was checked, and so no oxide or nitride.", "definitions": "Strain and stress are positive in tension. The conventional cell's a lies along x and its b in the plane of x and y, and tensors are listed as xx, yy, zz, yz, xz and xy. The elastic dipole is minus the formation energy's slope in the strain, with the atoms' chemical potentials fixed. The relaxation volume is that energy's slope in the pressure, where 1 Å³ is 6.24 meV/GPa. It's the crystal's change of volume at a fixed number of sites. An atom's listed neighbours are only its nearest, and may leave out bonds that are over about a tenth longer. A charged defect's values depend on where its electrons go, and have the Fermi level tied to the valence band's top unless they name the conduction band. Where a strain splits either edge, dipoles and slopes take its mean, while the series takes the highest valence state and the lowest conduction one. Under biaxial strain the crystal is a film on the named plane with a free face, and under uniaxial stress a bar along the named direction with free sides, both by linear elasticity. The values hold only for the printed form and its copies under the host's symmetry. Any form on an unlike site or along an unlike bond wasn't strained, though it can lie close in energy and have slopes of the other sign.", "notes": ["At the charge -2: In the search this pair lay above its separated parts at every Fermi level, so it isn't bound, and would last only while they can't move.", "By the search it can also take the charge +3, +5 and +6, at which it wasn't strained.", "All the methods share a supercell and k-point that needn't have the host's symmetry. Where an unpaired electron has nearly equal orbitals to choose from, that can pick one or turn the dipole."], "host_crystal": {"space_group": "P2_1/c", "a_b_c_Å": {"HSE06": [5.15, 5.197, 5.323], "DD-r²SCAN": [5.135, 5.199, 5.305], "r²SCAN": [5.153, 5.225, 5.33]}, "β_in_HSE06_degrees": 99.6, "volume_per_atom_Å3": {"HSE06": 11.71, "DD-r²SCAN": 11.65, "r²SCAN": 11.8}, "bulk_modulus_GPa": {"HSE06": 203, "DD-r²SCAN": 185, "r²SCAN": 176}, "elastic_constants_in_HSE06_GPa": {"C11": 344, "C12": 177, "C13": 107, "C15": 45, "C22": 393, "C23": 170, "C25": -6, "C33": 293, "C35": 1, "C44": 87, "C46": -10, "C55": 92, "C66": 130}, "band_gap_eV": {"HSE06": 5.3, "DD-r²SCAN": 6.02, "r²SCAN": 4.15}, "gap_under_pressure_meV_per_GPa": {"HSE06": -3.6, "DD-r²SCAN": 1.9, "r²SCAN": 0.8}, "dipole_to_add_per_unit_charge_for_the_conduction_band_in_HSE06_eV": [0.1, 3.7, -3.5, 0.0, -2.1, 0.0]}, "states": [{"charge": 0, "net_spin_μB": 0, "structure_in_HSE06": {"point_group_within_0.1_Å": "1", "in_words": "One Nb has 1 N at 1.94 Å and 6 O at 1.97 to 2.25 Å, and lies on a site of Zr, which in the perfect crystal has 7 neighbours at a mean 2.15 Å. One N has 1 Nb at 1.94 Å and 3 Zr at 2.19 to 2.31 Å, and lies on a site of O, which in the perfect crystal has 4 neighbours at a mean 2.21 Å.", "nearest_atoms_Å": ["Nb 0.29 0.67 0.63", "N -0.30 -0.67 -0.63", "O 1.47 2.10 -0.02", "O 1.95 -0.37 0.99", "O -1.21 1.76 1.61", "Zr -1.89 -1.86 0.29", "O 1.04 1.35 2.58", "O -0.82 1.81 -0.94", "O -0.78 -0.82 1.95", "Zr -1.46 0.27 -2.32", "Zr 0.74 -2.31 -1.90"]}, "Bader_charges_and_volumes_in_HSE06": "Nb +2.84 e and 9.2 Å³; N -1.62 e and 13.2 Å³; the perfect host's O -1.36 e and 12.7 Å³; the perfect host's Zr +2.73 e and 9.8 Å³", "elastic_dipole_eV": {"HSE06": [-4.6, -5.1, -2.6, -0.9, -0.4, -1.1], "DD-r²SCAN": [-4.3, -5.3, -2.1, -0.8, -0.5, -1.2], "r²SCAN": [-3.8, -4.9, -1.8, -0.8, -0.5, -1.0]}, "relaxation_volume_Å3": {"HSE06": -2.9, "DD-r²SCAN": -2.5, "r²SCAN": -2.4}, "slopes_of_the_formation_energy": {"meV_per_%_of_biaxial_strain": {"(0 0 1)": {"HSE06": 70, "DD-r²SCAN": 73, "r²SCAN": 67}}, "meV_per_%_of_strain_under_uniaxial_stress": {"[1 0 0]": {"HSE06": 20, "DD-r²SCAN": 16, "r²SCAN": 14}}}}, {"charge": -1, "net_spin_μB": 1, "structure_in_HSE06": {"point_group_within_0.04_Å": "1", "in_words": "One N has 1 Nb at 2.04 Å and 3 Zr at 2.13 to 2.20 Å, and lies on a site of O, which in the perfect crystal has 4 neighbours at a mean 2.21 Å. One Nb has 6 O at 2.03 to 2.27 Å and 1 N at 2.04 Å, and lies on a site of Zr, which in the perfect crystal has 7 neighbours at a mean 2.15 Å. The largest moments, in μB, are 0.76 on Nb.", "nearest_atoms_Å": ["N 0.74 0.53 -0.47", "Nb -0.73 -0.53 0.47", "O -1.94 0.91 1.24", "O -2.41 -1.73 0.17", "Zr 1.44 1.99 0.90", "O -1.58 0.12 -1.37", "Zr -0.31 1.58 -2.08", "Zr 1.86 -0.96 -1.65", "O -0.14 -2.05 1.92", "O 0.33 -2.15 -0.70", "O 0.38 0.48 2.17"]}, "Bader_charges_and_volumes_in_HSE06": "N -1.69 e and 13.2 Å³; Nb +2.49 e and 10.5 Å³", "elastic_dipole_eV": {"HSE06": [1.6, -1.5, -1.8, -0.3, -0.9, 1.3], "DD-r²SCAN": [2.9, -1.5, 0.6, -0.3, -1.2, 1.2], "r²SCAN": [2.5, -2.0, 0.6, -0.3, -1.3, 1.4]}, "relaxation_volume_Å3": {"HSE06": -0.2, "DD-r²SCAN": 1.7, "r²SCAN": 1.6}, "relaxation_volume_with_the_Fermi_level_at_the_conduction_band_Å3": {"HSE06": 0.4, "DD-r²SCAN": 1.4, "r²SCAN": 1.4}, "slopes_of_the_formation_energy": {"meV_per_%_of_biaxial_strain": {"(0 0 1)": {"HSE06": -21, "DD-r²SCAN": -12, "r²SCAN": -4}}, "meV_per_%_of_strain_under_uniaxial_stress": {"[1 0 0]": {"HSE06": -29, "DD-r²SCAN": -42, "r²SCAN": -40}}}}, {"charge": -2, "net_spin_μB": 2, "structure_in_HSE06": {"point_group_within_0.04_Å": "1", "in_words": "One Nb has 6 O at 2.13 to 2.27 Å and 1 N at 2.23 Å, and lies on a site of Zr, which in the perfect crystal has 7 neighbours at a mean 2.15 Å. One N has 3 Zr at 2.09 to 2.12 Å and 1 Nb at 2.23 Å, and lies on a site of O, which in the perfect crystal has 4 neighbours at a mean 2.21 Å. The largest moments, in μB, are 1.41 on Nb.", "nearest_atoms_Å": ["N 0.55 -0.52 0.82", "Nb -0.54 0.52 -0.82", "Zr 1.15 0.94 2.19", "Zr 1.55 -1.97 -0.36", "Zr -1.02 -1.57 1.77", "O -1.88 -0.95 -0.07", "O -2.32 1.67 -1.11", "O -1.36 -0.16 -2.69", "O 1.07 -0.58 -1.90", "O 0.04 2.11 0.63", "O 0.52 2.12 -2.04"]}, "Bader_charges_and_volumes_in_HSE06": "Nb +2.12 e and 12.0 Å³; N -1.72 e and 13.3 Å³", "elastic_dipole_eV": {"HSE06": [9.6, 2.2, -0.5, 0.0, -2.2, 0.3], "DD-r²SCAN": [12.0, 2.5, 3.4, 0.0, -2.5, 0.4], "r²SCAN": [10.2, 1.3, 2.4, 0.0, -2.8, 0.2]}, "relaxation_volume_Å3": {"HSE06": 3.4, "DD-r²SCAN": 6.7, "r²SCAN": 5.9}, "relaxation_volume_with_the_Fermi_level_at_the_conduction_band_Å3": {"HSE06": 4.5, "DD-r²SCAN": 6.1, "r²SCAN": 5.7}, "slopes_of_the_formation_energy": {"meV_per_%_of_biaxial_strain": {"(0 0 1)": {"HSE06": -132, "DD-r²SCAN": -119, "r²SCAN": -101}}, "meV_per_%_of_strain_under_uniaxial_stress": {"[1 0 0]": {"HSE06": -99, "DD-r²SCAN": -121, "r²SCAN": -111}}}}], "levels": [{"transition": "(0/-1)", "notes": ["These charges' lowest forms are different centres, on unlike sites, along unlike axes or with their parts exchanged. So this level and its shifts hold only if the defect can move from one to the other."], "above_the_valence_band_eV": {"HSE06": 4.29, "DD-r²SCAN": 4.65, "r²SCAN": 3.65}, "growth_of_its_distance_from_the_valence_band_meV_per_GPa": {"HSE06": 17, "DD-r²SCAN": 26, "r²SCAN": 25}, "growth_of_its_distance_from_the_conduction_band_meV_per_GPa": {"HSE06": -20, "DD-r²SCAN": -24, "r²SCAN": -24}}, {"transition": "(-1/-2)", "notes": ["These charges' lowest forms are different centres, on unlike sites, along unlike axes or with their parts exchanged. So this level and its shifts hold only if the defect can move from one to the other."], "above_the_valence_band_eV": {"HSE06": 4.84, "DD-r²SCAN": 5.2, "r²SCAN": 4.04}, "growth_of_its_distance_from_the_valence_band_meV_per_GPa": {"HSE06": 22, "DD-r²SCAN": 32, "r²SCAN": 27}, "growth_of_its_distance_from_the_conduction_band_meV_per_GPa": {"HSE06": -26, "DD-r²SCAN": -30, "r²SCAN": -26}}], "agreement_of_the_methods": "Each of the defect's volumes and slopes has 3 methods. Of the 15 that aren't close to zero, they differ on the sign of 1 (the volume of the charge -1), and their range is a median 29% of the largest size. They agree on the order of the charges' volumes.", "series_in_HSE06": {"hydrostatic_pressure": {"volume_change_%": [-1.5, 0.0, 1.5], "pressure_GPa": [2.91, 0.0, -3.05], "band_gap_eV": [5.294, 5.296, 5.311], "charge_0": {"change_in_formation_energy_meV": [-52, 0, 55], "mean_distance_from_Nb_to_its_1_nearest_N_Å": [1.933, 1.935, 1.936], "mean_distance_from_N_to_its_1_nearest_Nb_Å": [1.933, 1.935, 1.936]}, "charge_-1": {"change_in_formation_energy_meV": [13, 0, 15], "mean_distance_from_N_to_its_1_nearest_Nb_Å": [2.043, 2.043, 2.044], "mean_distance_from_Nb_to_its_6_nearest_O_Å": [2.149, 2.161, 2.174]}, "charge_-2": {"change_in_formation_energy_meV": [90, 0, -50], "mean_distance_from_Nb_to_its_6_nearest_O_Å": [2.18, 2.191, 2.203], "mean_distance_from_N_to_its_3_nearest_Zr_Å": [2.101, 2.109, 2.117]}, "(0/-1)_between_different_centres_above_the_valence_band_eV": [4.356, 4.292, 4.252], "(-1/-2)_between_different_centres_above_the_valence_band_eV": [4.916, 4.838, 4.773]}, "biaxial_strain_on_(0 0 1)": {"strain_%": [-2.0, -1.0, 0.0, 1.0, 2.0], "stress_GPa": [-8.19, -4.09, 0.0, 3.97, 7.74], "volume_change_per_unit_strain": 1.05, "band_gap_eV": [5.553, 5.396, 5.296, 5.226, 5.17], "rise_of_the_valence_top_beyond_its_mean_slope_meV": [-42, -12, 0, -10, -36], "charge_0": {"change_in_formation_energy_meV": [-138, -70, 0, 68, 132], "mean_distance_from_Nb_to_its_1_nearest_N_Å": [1.92, 1.928, 1.935, 1.941, 1.947], "mean_distance_from_N_to_its_1_nearest_Nb_Å": [1.92, 1.928, 1.935, 1.941, 1.947]}, "charge_-1": {"change_in_formation_energy_meV": [80, 31, 0, -15, -18], "mean_distance_from_N_to_its_1_nearest_Nb_Å": [2.023, 2.034, 2.043, 2.051, 2.057], "mean_distance_from_Nb_to_its_6_nearest_O_Å": [2.15, 2.155, 2.161, 2.169, 2.177]}, "charge_-2": {"change_in_formation_energy_meV": [316, 146, 0, -120, -217], "mean_distance_from_Nb_to_its_6_nearest_O_Å": [2.166, 2.178, 2.191, 2.204, 2.216], "mean_distance_from_N_to_its_3_nearest_Zr_Å": [2.093, 2.1, 2.109, 2.117, 2.125]}, "(0/-1)_between_different_centres_above_the_valence_band_eV": [4.51, 4.393, 4.292, 4.209, 4.142], "(-1/-2)_between_different_centres_above_the_valence_band_eV": [5.073, 4.953, 4.838, 4.733, 4.639]}, "uniaxial_stress_along_[1 0 0]": {"strain_%": [-1.0, 0.0, 1.0], "stress_GPa": [-2.3, 0.0, 2.43], "volume_change_per_unit_strain": 0.47, "band_gap_eV": [5.296, 5.296, 5.285], "charge_0": {"change_in_formation_energy_meV": [-18, 0, 21], "mean_distance_from_Nb_to_its_1_nearest_N_Å": [1.934, 1.935, 1.936], "mean_distance_from_N_to_its_1_nearest_Nb_Å": [1.934, 1.935, 1.936]}, "charge_-1": {"change_in_formation_energy_meV": [32, 0, -26], "mean_distance_from_N_to_its_1_nearest_Nb_Å": [2.04, 2.043, 2.047], "mean_distance_from_Nb_to_its_6_nearest_O_Å": [2.16, 2.161, 2.163]}, "charge_-2": {"change_in_formation_energy_meV": [102, 0, -97], "mean_distance_from_Nb_to_its_6_nearest_O_Å": [2.188, 2.191, 2.194], "mean_distance_from_N_to_its_3_nearest_Zr_Å": [2.107, 2.109, 2.11]}, "(0/-1)_between_different_centres_above_the_valence_band_eV": [4.342, 4.292, 4.245], "(-1/-2)_between_different_centres_above_the_valence_band_eV": [4.908, 4.838, 4.767]}}, "run_times": ["HSE06 relaxation and search for lower states of the perfect supercell, in the DFT code (144 atoms): 37 s on one H200.", "HSE06 relaxation and search for lower states, in the DFT code, 3 runs (144 atoms): 37 to 51 s each on one H100.", "HSE06 relaxations and searches for lower states under strain of the perfect supercell, in the DFT code, 2 runs (144 atoms): 54 to 107 s each on one H100.", "HSE06 relaxations and searches for lower states under strain of the perfect supercell, in the DFT code (144 atoms): 51 s on one H200.", "HSE06 relaxations and searches for lower states under strain, in the DFT code, 3 runs (144 atoms): 200 to 305 s each on one H100.", "DD-r²SCAN relaxation and search for lower states of the perfect supercell, in the DFT code (144 atoms): 49 s on one H200.", "DD-r²SCAN relaxation and search for lower states, in the DFT code, 3 runs (144 atoms): 43 to 62 s each on one H100.", "r²SCAN relaxation and search for lower states of the perfect supercell, in the DFT code (144 atoms): 147 s on 8 vCPUs (AMD EPYC).", "r²SCAN relaxation and search for lower states, in the DFT code, 3 runs (144 atoms): 287 to 624 s each on 8 vCPUs (AMD EPYC 9755)."]}